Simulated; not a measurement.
{"formula": "Eu2BiVO6", "space_group": "Cmc2_1", "property": "magnetic ground state among collinear orders", "method": {"name": "r²SCAN", "program": "dft", "known_error": "On insulators without a U in our tests, it told rightly whether a magnet has a net moment or is an antiferromagnet in 124 of 135, missed measured ordered moments by 0.4 μB on average, and gave an order to 9 of 22 that really have none. Its competing phases and elements may have used any of our builds. Put on one zero, their energies agreed within 0.13 meV per atom in nine of ten, but about one magnetic run in fifty ended in another state."}, "notes": ["The moments are spins alone, and a site's is that within a sphere whose radius is about 0.4 of its atom's shortest bond.", "A label such as O1 counts that element's sites, in the structure's order.", "The values with spin–orbit coupling rest on a further run, with no atom moved and the spins started along c. All the others leave it out.", "r²SCAN can make the volume of a compound of divalent Eu 5% too small.", "r²SCAN puts europium's filled 4f states too high, so the real gap may be much wider than r²SCAN's."], "caution": "Some of these results are doubtful; see the notes after them.", "values": {"magnetic_order": "ferromagnetic", "kind_of_order_is_decided_in_this_method": true, "net_moment_μB_per_formula_unit": 14.0, "magnetisation_T": 1.04, "site_moments_μB": {"Eu": 6.54, "V": 0.37, "O1": -0.03, "O2": -0.04}, "with_spin_orbit": {"sizes_of_spin_moments_μB": {"Eu": 6.5, "V": 0.37}, "net_spin_moment_μB_per_formula_unit": 13.95}, "without_it_on_the_same_k_points": {"sizes_of_spin_moments_μB": {"Eu": 6.54, "V": 0.37}, "net_spin_moment_μB_per_formula_unit": 14.0}, "list_of_orders": [{"order": "parallel spins", "energy_meV_per_magnetic_atom": 0}, {"order": "spins opposed in all of the V–V pairs at 5.29 Å, none at 5.62 Å, none of the Eu–Eu pairs at 3.55 Å and all at 3.85 Å", "energy_meV_per_magnetic_atom": 7.0}, {"order": "spins opposed in none of the V–V pairs at 5.29 Å, all at 5.62 Å, none of the Eu–Eu pairs at 3.55 Å and none at 3.85 Å", "energy_meV_per_magnetic_atom": 9.3}]}, "structure": {"cell": {"a": 9.21, "b": 12.011, "c": 5.661}, "sites": [["Eu", "8b", 0.1929, 0.1088, 0], ["Bi", "4a", 0, 0.4112, 0.0212], ["V", "4a", 0, 0.1859, 0.4511], ["O", "4a", 0, 0.0508, 0.3306], ["O", "4a", 0, 0.1904, 0.7586], ["O", "8b", 0.1471, 0.4942, 0.7592], ["O", "8b", 0.1528, 0.2488, 0.3272]], "relaxed_in": "r²SCAN", "starting_structure": "a guess, made by putting other elements into another crystal's structure, and relaxing or resizing it with learned potentials"}, "ground_state": {"method": "r²SCAN", "program": "dft", "energy_above_hull_meV_per_atom": 52}, "notes_on_the_results": {"notes": ["By their coarse meshes of k-points, the list's energies can be several meV off.", "This is the lowest state found from ten collinear starts. The list's distances and energies, per Eu or V atom, are from rougher runs with fewer k-points, on the structure relaxed from parallel spins. With the full k-points, and relaxed only where that promised a gain, the best other state lies 7.1 meV per Eu or V atom higher. The list leaves out further states, from +14.7 up."]}}